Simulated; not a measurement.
{"material": "P6₃/mmc C(0001) on Fm-3m Ar(111)", "family": "metals on semiconductors and insulators", "design": {"substrate": "Ar", "film": "C P6_3/mmc", "fit": 1}, "method": "One abrupt interface between two stoichiometric slabs in vacuum, at 0 K, with the film strained to the substrate. Indices are on the axes of each space group's standard setting. Each crystal was relaxed beforehand in r²SCAN+rVV10 in VASP. The learned potential PET-MAD ranked its faces and endings, and with D3 chose the arrangement, and but for magnetic metals and some other magnets set the film's thinning and inner displacements and each slab's far face, which DFT holds as they are. r²SCAN+rVV10 in our DFT code (PAW, 480 eV, dipole correction) relaxed up to 6 Å on each side of the interface, and the same atoms of each slab alone, for up to three pairs of endings. The values are those of the pair with the highest work of separation less the cost of its two cuts, which is the potential's less what the bare slabs gain in DFT. Band edges are those of the unstrained bulk crystals in HSE06, plus any spin–orbit shift from r²SCAN in VASP, lined up by the atoms' potentials in each slab's middle, and followed to the interface along any field there.", "check_against_measurements": {"summary": "The barriers were compared with published measurements on 249 pairs, whatever face was measured and with a pair's two barriers related by its measured gap, and were 0.45 eV off for electrons and 0.53 for holes (root mean square), with the largest misses on wide gaps. Their differences between two substrates under one metal beat predicting none, though for electrons only narrowly without the gaps of over 5 eV, but those between two metals on one substrate didn't: they were 0.44 eV off against 0.38, though 70% of those measured at 0.2 eV or more had the right sign. The works were compared with those of 62 pairs, mostly from liquid drops on ceramics or glass and then raised by 28% (the median by which the solid metals' calculated surface energies exceed their liquids' measured surface tensions), and were 0.76 J/m² too high on average, most of all on nitrides, SiC and diamond, and their differences were worse than predicting none (1.04 against 0.54 J/m²). The dipole is unchecked. Where two metals' barriers were calculated to differ by 0.65 eV or more, the measured difference was typically a third of that, so a ranking of metals is the calculation's, and may not hold in real contacts. The 25 electron barriers that were calculated at 0.6 eV or less, with 1.5 eV or more for holes, were 0.5 eV too low on average. About a fifth of the library was added after this comparison: most of its magnets, ordered alloys and semimetals, every crystal of over 24 atoms, and those with Pr, Nd or a noble gas. Eleven electron barriers with those metals, seven of them Cr's, were then 0.77 eV off, or 0.43 without Cr on BN, which was 2.2 eV too low. Three more were stopped unfinished.", "properties": {"electron barrier": {"bar": "missed, with an error in a change of substrate of 0.63 eV, against a bar of 0.40 and 1.31 for predicting no change", "least_change_taken_as_resolved": "0.65 eV"}, "hole barrier": {"bar": "missed, with an error in a change of substrate of 0.80 eV, against a bar of 0.40 and 1.71 for predicting no change", "least_change_taken_as_resolved": "0.8 eV"}}, "failed": {"a barrier's change between two metals on one substrate": "an error of 0.44 eV, against a bar of 0.40 and 0.38 for predicting no change", "work of separation": "an error in a change of 1.04 J/m², against a bar of 0.45 and 0.54 for predicting no change"}}, "known_limit": "Against measurements of liquid metals on crystals with a gap, this method's works of separation did worse than predicting no change. They are those of ideal, clean faces, and can be many times the measured ones, above all on diamond, SiC and nitrides. Our DFT code often warns that a k-mesh, which is shifted off Γ, lacks the crystal's symmetry. For 107 bulk crystals with that warning, the HSE06 gaps were within 0.1 eV of VASP's. Its effect on the slabs is untested.", "warnings": ["Nothing tests how far the two crystals would react in time, or whether this interface could be grown. Other faces, endings or oxygen contents can give very different values."], "caution": "Some of these results are doubtful; see the notes after them.", "substrate": {"formula": "Ar", "space_group": "Fm-3m", "lattice_lengths_A": [5.176, 5.176, 5.176], "face": "(111)", "cells_in_the_ending": 1, "outer_planes_before_relaxing": "Ar, Ar at 3.0 Å", "hse06_gap_eV": 10.41, "r2scan_rvv10_gap_without_spin_orbit_coupling_eV": 9.53, "spin_orbit_coupling_included": false, "bare_ionisation_energy_eV": 10.9, "bare_electron_affinity_eV": 0.49}, "film": {"formula": "C", "space_group": "P6_3/mmc", "lattice_lengths_A": [2.456, 2.456, 6.64], "face": "(0001)", "cells_in_the_ending": 1, "outer_planes_before_relaxing": "C₂, C₂ at 3.3 Å", "note": "The lattice lengths are the unstrained crystal's, and the bare levels the strained film's.", "bare_work_function_eV": 4.23}, "fit": "9 cells of C(0001) on 4 of Ar(111), with [2-1-10] along [10-1], in 46.4 Å² and 100 atoms; the film is strained by −0.6% and −0.6% in the plane and +0.3% along its normal", "values": {"electron_barrier_eV": 3.74, "hole_barrier_eV": 6.67, "work_of_separation_J_per_m2": 0.18, "shortest_distance_across_A": 3.37, "interface_dipole_eV": 0.0}, "standard_errors": {"electron_barrier_eV": 0.14, "hole_barrier_eV": 0.14, "interface_dipole_eV": 0.14}, "definitions": {"electron_barrier_eV": "The substrate's conduction edge less the Fermi level.", "hole_barrier_eV": "The Fermi level less the substrate's valence edge.", "work_of_separation_J_per_m2": "The energy to part the interface into two relaxed slabs, with the film still strained.", "shortest_distance_across_A": "The shortest distance between an atom of the substrate and one of the film.", "interface_dipole_eV": "How far joining raises the film's levels against the substrate's, from where a common vacuum level puts them.", "standard_errors": "Rough allowances for tied endings, a field in a slab, charge in r²SCAN's bands or a semimetal's gap on the k-mesh. They aren't statistical, and leave out the method's own error."}, "search": ["the learned potential PET-MAD, with D3's dispersion, relaxed 32 placings, and has a work of separation of 0.11 J/m² for this one", "C ends, before relaxing and in one cell of its face, in C₂, C₂ at 3.3 Å"], "other_endings": [], "bonding": "shortest distance across 3.37 Å (C–Ar, the film's atom first); contacts within 1.17 times their covalent radii and 0.7 Å of both atoms' shortest: none", "structure": {"cell_A": [[7.321, 0.0, 0.0], [-3.66, 6.34, 0.0], [0.0, 0.0, 46.08]], "symbols": "Ar Ar Ar Ar Ar Ar Ar Ar Ar Ar Ar Ar Ar Ar Ar Ar Ar Ar Ar Ar Ar Ar Ar Ar Ar Ar Ar Ar C C C C C C C C C C C C C C C C C C C C C C C C C C C C C C C C C C C C C C C C C C C C C C C C C C C C C C C C C C C C C C C C C C C C C C C C", "substrate_atoms": 28, "positions_from_the_learned_potential_A": [[3.63, 6.33, 6.82], [1.79, 1.04, 9.91], [-0.0, 2.11, 13.05], [0.0, 0.0, 16.04], [1.83, 1.06, 19.03], [0.12, 2.12, 22.14], [1.07, 0.53, 25.32], [5.46, 3.16, 6.82], [-0.04, 4.21, 9.91], [-1.83, 5.28, 13.05], [5.49, 3.17, 16.04], [-0.0, 4.23, 19.03], [-1.7, 5.29, 22.12], [-0.78, 3.73, 25.31], [-0.03, 6.33, 6.82], [5.45, 1.04, 9.91], [3.66, 2.11, 13.05], [-0.0, 6.34, 16.04], [5.49, 1.06, 19.03], [3.78, 2.12, 22.12], [4.71, 0.55, 25.29], [1.8, 3.16, 6.82], [3.62, 4.21, 9.91], [1.83, 5.28, 13.05], [1.83, 3.17, 16.04], [3.66, 4.23, 19.03], [1.96, 5.28, 22.12], [2.9, 3.72, 25.31], [4.79, 0.37, 39.26], [2.35, 6.01, 39.26], [4.81, 0.38, 35.74], [1.14, 5.31, 35.74], [4.78, 0.39, 32.27], [2.34, 6.03, 32.26], [4.74, 0.39, 28.78], [1.08, 5.32, 28.78], [-0.09, 0.37, 39.26], [-2.53, 6.01, 39.26], [-0.08, 0.38, 35.74], [3.59, 5.31, 35.74], [-0.1, 0.39, 32.26], [-2.54, 6.02, 32.26], [-0.14, 0.39, 28.79], [3.52, 5.32, 28.78], [2.35, 0.37, 39.26], [-0.09, 6.01, 39.26], [2.37, 0.38, 35.74], [-1.3, 5.31, 35.74], [2.34, 0.39, 32.27], [-0.1, 6.02, 32.26], [2.3, 0.39, 28.78], [-1.36, 5.32, 28.78], [2.35, 4.6, 39.26], [3.57, 3.9, 39.26], [2.37, 4.6, 35.74], [2.37, 3.19, 35.74], [2.34, 4.62, 32.27], [3.56, 3.91, 32.26], [2.3, 4.61, 28.78], [2.3, 3.2, 28.79], [-2.53, 4.6, 39.26], [-1.31, 3.9, 39.26], [-2.52, 4.6, 35.74], [4.81, 3.19, 35.74], [-2.54, 4.61, 32.26], [-1.32, 3.91, 32.27], [-2.58, 4.61, 28.78], [4.74, 3.21, 28.78], [-0.09, 4.6, 39.26], [1.13, 3.9, 39.26], [-0.08, 4.6, 35.74], [-0.08, 3.19, 35.74], [-0.1, 4.61, 32.26], [1.12, 3.91, 32.26], [-0.14, 4.61, 28.79], [-0.14, 3.2, 28.78], [3.57, 2.49, 39.26], [4.79, 1.78, 39.26], [3.59, 2.49, 35.74], [3.59, 1.08, 35.74], [3.56, 2.5, 32.26], [4.78, 1.8, 32.27], [3.52, 2.5, 28.79], [3.52, 1.09, 28.78], [-1.31, 2.49, 39.26], [-0.09, 1.78, 39.26], [-1.3, 2.49, 35.74], [6.03, 1.08, 35.74], [-1.32, 2.5, 32.27], [-0.1, 1.8, 32.26], [-1.36, 2.5, 28.79], [5.96, 1.09, 28.78], [1.13, 2.49, 39.26], [2.35, 1.78, 39.26], [1.15, 2.49, 35.74], [1.14, 1.08, 35.74], [1.12, 2.5, 32.27], [2.34, 1.8, 32.27], [1.08, 2.5, 28.79], [1.08, 1.09, 28.79]], "relaxed_positions_A": [[3.63, 6.33, 6.82], [1.79, 1.04, 9.91], [0.0, 2.11, 13.05], [0.0, 0.0, 16.04], [1.83, 1.06, 19.03], [-0.01, 2.1, 22.15], [1.04, 0.59, 25.37], [5.46, 3.16, 6.82], [-0.04, 4.21, 9.91], [-1.83, 5.28, 13.05], [5.49, 3.17, 16.04], [0.0, 4.23, 19.03], [-1.83, 5.26, 22.14], [-0.79, 3.75, 25.36], [-0.03, 6.33, 6.82], [5.45, 1.04, 9.91], [3.66, 2.11, 13.05], [0.0, 6.34, 16.04], [5.49, 1.06, 19.03], [3.65, 2.11, 22.14], [4.71, 0.59, 25.36], [1.8, 3.16, 6.82], [3.62, 4.21, 9.91], [1.83, 5.28, 13.05], [1.83, 3.17, 16.04], [3.66, 4.23, 19.03], [1.83, 5.27, 22.14], [2.89, 3.76, 25.36], [4.72, 0.4, 38.94], [2.28, 6.04, 38.94], [4.74, 0.41, 35.43], [1.08, 5.34, 35.43], [4.8, 0.37, 32.08], [2.35, 6.0, 32.08], [4.75, 0.39, 28.73], [1.1, 5.32, 28.73], [-0.16, 0.4, 38.94], [-2.6, 6.04, 38.94], [-0.14, 0.41, 35.43], [3.52, 5.34, 35.43], [-0.09, 0.37, 32.08], [-2.53, 6.0, 32.09], [-0.13, 0.4, 28.73], [3.54, 5.33, 28.72], [2.28, 0.4, 38.94], [-0.16, 6.04, 38.94], [2.3, 0.41, 35.43], [-1.36, 5.34, 35.43], [2.35, 0.37, 32.08], [-0.09, 6.01, 32.08], [2.32, 0.4, 28.73], [-1.35, 5.33, 28.72], [2.28, 4.63, 38.94], [3.5, 3.93, 38.94], [2.3, 4.63, 35.43], [2.3, 3.23, 35.43], [2.35, 4.59, 32.08], [3.58, 3.89, 32.08], [2.32, 4.62, 28.73], [2.31, 3.21, 28.73], [-2.6, 4.63, 38.94], [-1.38, 3.93, 38.94], [-2.58, 4.63, 35.43], [4.74, 3.23, 35.43], [-2.52, 4.6, 32.08], [-1.31, 3.89, 32.08], [-2.57, 4.62, 28.71], [4.75, 3.21, 28.72], [-0.16, 4.63, 38.94], [1.06, 3.93, 38.94], [-0.14, 4.63, 35.43], [-0.14, 3.23, 35.43], [-0.09, 4.6, 32.08], [1.13, 3.89, 32.09], [-0.13, 4.62, 28.73], [-0.12, 3.21, 28.73], [3.5, 2.52, 38.94], [4.72, 1.81, 38.94], [3.52, 2.52, 35.43], [3.52, 1.11, 35.43], [3.57, 2.48, 32.08], [4.79, 1.78, 32.08], [3.53, 2.51, 28.72], [3.53, 1.1, 28.73], [-1.38, 2.52, 38.94], [-0.16, 1.81, 38.94], [-1.36, 2.52, 35.43], [5.96, 1.11, 35.43], [-1.31, 2.48, 32.08], [-0.09, 1.78, 32.08], [-1.34, 2.51, 28.72], [5.97, 1.1, 28.73], [1.06, 2.52, 38.94], [2.28, 1.81, 38.94], [1.08, 2.52, 35.43], [1.08, 1.11, 35.43], [1.14, 2.48, 32.08], [2.35, 1.78, 32.08], [1.09, 2.51, 28.73], [1.09, 1.1, 28.73]], "largest_force_eV_per_A": 0.238}, "notes_on_the_results": {"warnings": ["C has few states at its Fermi level, which its faces, strain or doping can therefore move, and it's calculated without spin–orbit coupling. On this k-mesh its slab shows a gap of 0.28 eV, within which that level is unsure, and the standard errors allow half of it.", "The joined cell has rearranged, moving an atom of Ar in Ar by 1.3 Å, and another search could end elsewhere.", "Alone, the slab of Ar has rearranged, moving an atom of Ar by 2.0 Å. Its bare levels are that slab's, and the work is measured against it."]}, "run_times": ["structure search with the learned potential PET-MAD and D3 (100 atoms): 348 s on 16 vCPUs (AMD EPYC).", "r²SCAN+rVV10 potentials and edges of a bulk crystal in our DFT code (1 atoms): 9 s on 16 vCPUs (Intel Xeon).", "HSE06 band edges of a bulk crystal in our DFT code (1 atoms): 5 s on 16 vCPUs (AMD EPYC).", "r²SCAN+rVV10 relaxation of a slab in our DFT code, 3 runs (28 to 100 atoms): 28 to 381 s each on 16 vCPUs (AMD EPYC, Intel Xeon).", "r²SCAN+rVV10 single point of a slab in our DFT code (100 atoms): 178 s on 60 vCPUs (Intel Xeon).", "r²SCAN+rVV10 single point of a slab in our DFT code, 2 runs (28 to 72 atoms): 127 to 128 s each on 16 vCPUs (Intel Xeon)."]}